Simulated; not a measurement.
{"property": "segregation of a dopant, solute or vacancy to a planar fault", "host": "Al3Sc", "host_structure": "L1₂", "fault": "superlattice intrinsic stacking fault on (1 1 1), with a shift of 1/3[-1 -1 2]", "guest": "Cr on a site of Sc", "series": ["Guests on sites of Sc at the superlattice intrinsic stacking fault on (1 1 1), with a shift of 1/3[-1 -1 2] in L1₂ Al3Sc"], "definition": "A segregation energy is that of the cell with the guest at a site, less that with it at the reference, 10.6 Å from the fault's middle. A negative one means that the fault binds the guest.", "method": "r²SCAN, with plane waves and PAW, in a fixed periodic cell of 120 sites, in which the faults lie 24 Å apart and the guest 10.0 Å from its images. The learned potential PET-MAD, which knows no charge, relaxed 15 starts, with the guest or its neighbours pushed off each site. r²SCAN relaxed every atom, from each ideal site, keeping each start's symmetry. The plane waves faded out smoothly about a cutoff of 480 eV, with Gaussian smearing of 0.2 eV, and energies are taken to zero width. It was relaxed on 3×3×1 k-points, and its energy is on 7×7×2. The DFT code's search for lower electronic states ran on each final structure, on the coarser mesh, and included magnetic ones. PBEsol and RPBE repeated the main sites as single points on r²SCAN's structures, at 390 and 390 eV. The structures were scaled by 0.996 for PBEsol and 1.013 for RPBE, which brings the pure host to that functional's own volume. There is no spin–orbit coupling, and no vibration or temperature. Neighbours are listed out to 3.53 Å, or to 1.22 times the nearest one's distance if that is more.", "known_errors": "These segregation energies haven't been checked against measurements. Wider or longer cells, or denser k-meshes, moved the energies of ten substitutional solutes in nonmagnetic elemental metals by 0.005 eV (5%) on average, and at most by 0.02. Larger cells weren't tried in compounds. A search with three times the starts and no symmetry changed one of 13 cases drawn at random, none of them an interstitial, by over 0.01 eV. That was Ni in TiN, by 0.06, which can leave its site in several directions. A metal's expansion is an estimate, corrected by the finer mesh's stress and a guessed stiffness, and can differ by 0.05 Å from its relaxed structure's.", "doubts": ["Some of these results are doubtful; see the notes after them."], "segregation_energy_on_the_site_nearest_the_fault's_middle_eV": {"r2SCAN": -0.188, "PBEsol": -0.173, "RPBE": -0.155}, "agreement": "The methods agree on the sign. They span 0.033, or 19% of their mean size.", "sites": [{"height_ang": 1.14, "segregation_energy_eV": {"r2SCAN": -0.188, "PBEsol": -0.173, "RPBE": -0.155}, "r2SCAN": {"without_the_guest": {"neighbours_ang": "9 Al at 2.891, 3 Al at 2.910", "bader_charge_e": 1.28}, "neighbours_ang": "3 Al at 2.773, 6 Al at 2.831, 3 Al at 2.884", "move_off_the_site_ang": 0.09, "bader_charge_e": 0.16, "moment_muB": 3.21, "segregation_on_the_coarser_mesh_eV": -0.179}}, {"height_ang": 3.5, "segregation_energy_eV": {"r2SCAN": -0.172, "PBEsol": -0.17, "RPBE": -0.161}, "r2SCAN": {"without_the_guest": {"neighbours_ang": "9 Al at 2.891, 3 Al at 2.919", "bader_charge_e": 1.26}, "neighbours_ang": "3 Al at 2.767, 6 Al at 2.832, 3 Al at 2.911", "move_off_the_site_ang": 0.11, "bader_charge_e": 0.15, "moment_muB": 3.16, "segregation_on_the_coarser_mesh_eV": -0.165}}, {"height_ang": 5.85, "segregation_energy_eV": {"r2SCAN": 0.012}, "r2SCAN": {"without_the_guest": {"neighbours_ang": "3 Al at 2.881, 6 Al at 2.890, 3 Al at 2.902", "bader_charge_e": 1.26}, "neighbours_ang": "3 Al at 2.817, 6 Al at 2.836, 3 Al at 2.843", "move_off_the_site_ang": 0.0, "bader_charge_e": 0.21, "moment_muB": 3.15, "segregation_on_the_coarser_mesh_eV": 0.02}}, {"height_ang": 8.22, "segregation_energy_eV": {"r2SCAN": -0.031}, "r2SCAN": {"without_the_guest": {"neighbours_ang": "12 Al at 2.891", "bader_charge_e": 1.26}, "neighbours_ang": "3 Al at 2.825, 9 Al at 2.834", "move_off_the_site_ang": 0.01, "bader_charge_e": 0.2, "moment_muB": 3.12, "segregation_on_the_coarser_mesh_eV": -0.021}}, {"height_ang": 10.58, "role": "the reference", "stands_at_eV": 0.0, "r2SCAN": {"without_the_guest": {"neighbours_ang": "12 Al at 2.891", "bader_charge_e": 1.26}, "neighbours_ang": "6 Al at 2.831, 6 Al at 2.836", "move_off_the_site_ang": 0.0, "bader_charge_e": 0.21, "moment_muB": 3.13}}], "change_in_the_fault's_energy_for_each_percent_of_those_sites_mJ_per_m2": {"about": "It's an estimate for dilute guests spread at random, with no segregation. One part sums the energies on the 6 atomic planes of Sc nearest the fault, and is uncertain by about 1.0, from the reference alone. The other is from the fault's own stress, as each per cent changes the lattice by −0.033%, taken as alike along all axes.", "r2SCAN": -2.6, "its_parts": {"from_the_sites": -3.9, "from_the_lattice": 1.2}}, "relaxation_volume_at_the_reference_from_the_cell's_pressure_r2SCAN_ang3": -6.7, "clean_fault_r2SCAN": {"energy_mJ_per_m2": 224, "expansion_along_the_normal_ang": -0.08, "volume_for_each_site_ang3": 17.03}, "perfect_crystal_r2SCAN": {"space_group": "Pm-3m (221)", "unstrained_cell_to_which_the_indices_refer": {"a_ang": 4.087, "b_ang": 4.087, "c_ang": 4.087, "alpha": 90.0, "beta": 90.0, "gamma": 90.0}, "bulk_modulus_at_fixed_shape_and_sites_GPa": 94}, "structures_r2SCAN": {"about": "The atoms are those nearest the guest, in Å from it, with z along the fault's normal.", "cell_ang": [[8.669, -5.005, 0.0], [0.0, 10.01, 0.0], [-2.89, -1.668, 23.551]], "at_a_height_of_1.14_ang": ["Cr 0.000 0.000 0.000", "Al 1.417 -0.821 2.237", "Al -0.003 1.638 2.237", "Al -1.422 -0.821 2.235", "Al 2.829 -0.059 -0.068", "Al 1.463 -2.423 -0.069", "Al 1.364 2.480 -0.068", "Al -1.367 2.478 -0.069", "Al -1.465 -2.422 -0.068", "Al -2.830 -0.058 -0.068", "Al 1.437 -0.832 -2.357", "Al -0.002 1.661 -2.357", "Al -1.440 -0.831 -2.356", "Sc 2.914 1.682 2.272", "Sc -0.003 -3.370 2.270", "Sc -2.920 1.682 2.270", "Sc 2.936 1.695 -2.401", "Sc -0.001 -3.392 -2.400", "Sc -2.939 1.695 -2.400", "Sc 0.001 0.000 -4.760", "Al 4.220 -2.438 -0.068", "Al -0.001 4.874 -0.068", "Al -4.225 -2.439 -0.069", "Al -1.445 0.832 4.611", "Al -0.002 -1.667 4.611", "Al 1.441 0.832 4.612", "Al 4.223 -0.859 -2.395", "Al 1.367 4.087 -2.395", "Al -1.369 4.086 -2.396", "Al 2.854 -3.229 -2.396"], "at_the_reference": ["Cr 0.000 0.000 0.000", "Al 1.417 -0.820 2.308", "Al -0.001 1.637 2.308", "Al -1.422 -0.821 2.306", "Al 1.417 0.818 -2.310", "Al -0.001 -1.638 -2.312", "Al -1.419 0.818 -2.312", "Al 2.835 -0.001 -0.002", "Al 1.417 2.456 -0.002", "Al 1.417 -2.457 -0.001", "Al -1.419 2.456 -0.001", "Al -1.418 -2.457 -0.003", "Al -2.837 0.000 -0.003", "Sc 2.911 1.681 2.363", "Sc -0.003 -3.365 2.361", "Sc -2.916 1.681 2.361", "Sc 2.914 -1.683 -2.362", "Sc -0.001 3.365 -2.362", "Sc -2.915 -1.683 -2.363", "Al 1.440 0.831 4.697", "Al -0.002 -1.666 4.699", "Al -1.444 0.831 4.699", "Al -1.445 -0.834 -4.699", "Al 4.319 0.831 -2.351", "Al 2.879 3.325 -2.351", "Al 2.878 -3.329 2.345", "Al 1.442 -0.834 -4.701", "Al -1.444 4.157 2.345", "Al -0.001 1.666 -4.701", "Al 1.440 -4.157 -2.350"]}, "notes_on_the_results": {"doubts": ["The two farthest sites differ by 0.031 eV, or 16% of the largest energy near the fault, so the reference is that uncertain."]}, "run_times": ["r²SCAN relaxation of the perfect crystal, in the DFT code (4 atoms): 14 s on 8 vCPUs (AMD EPYC).", "a search of a boundary's structures on the learned potential PET-MAD (40 atoms): 38 s on 16 vCPUs (Intel Xeon).", "r²SCAN relaxation of a fault, with single points of it and of the perfect crystal, in the DFT code (40 atoms): 290 s on 16 vCPUs (AMD EPYC).", "a search of a guest's sites and forms on the learned potential PET-MAD (120 atoms): 56 s on 16 vCPUs (Intel Xeon).", "r²SCAN runs of the wide cell without a guest, in the DFT code, 2 runs (120 atoms): 75 to 127 s each on 16 vCPUs (AMD EPYC).", "r²SCAN relaxation and single point of a guest at one site, in the DFT code, 5 runs (120 atoms): 995 to 4,647 s each on 16 vCPUs (AMD EPYC 9755, Intel Xeon).", "PBEsol search for the perfect crystal's volume, in the DFT code (4 atoms): 5 s on 8 vCPUs (AMD EPYC).", "PBEsol single points on r²SCAN's structures, in the DFT code, 3 runs (120 atoms): 243 to 667 s each on 16 vCPUs (AMD EPYC, Intel Xeon, Intel Xeon 6975P-C).", "RPBE search for the perfect crystal's volume, in the DFT code (4 atoms): 6 s on 8 vCPUs (AMD EPYC).", "RPBE single points on r²SCAN's structures, in the DFT code, 3 runs (120 atoms): 352 to 513 s each on 16 vCPUs (AMD EPYC, AMD EPYC 9755, Intel Xeon)."]}